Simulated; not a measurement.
{"formula": "TiNiAg", "space_group": "I4mm", "property": "orbital make-up of the electronic states", "method": {"name": "r²SCAN, with Löwdin's projections of the states", "program": "our DFT code", "known_error": "In our tests on 61 crystals, our DFT code and VASP agreed within 0.05 eV on a centre and 1 point on a share nine times in ten, but another choice of orbitals often changes a share by 10 to 60% of itself, and typically moves a centre by 0.1 eV, or by 0.3 for an early metal's d and 0.7 for a metal's p."}, "notes": ["Our DFT code projects the states on free atoms' orbitals, made orthogonal by Löwdin's method, and our own script averages over energy, so counts and shares are approximate.", "A shell's centre is the mean energy of the middle 80% of its filled states, over all its element's atoms, and its marks are the means around their 10% and 90% points. Its count includes its share of the bonds, so a formally empty shell has one too.", "Energies are from the Fermi level, and states are counted down to −12 eV, or −17 for Ti 3d. A shell may have gaps between its marks, so its centre is a mean and needn't be a level. Weight in a distant band can pull a mark far out, and the centre too.", "Densities of states are of both spins, and are converged to about 5%, except beside narrow peaks and in dips. Those at the Fermi level are averaged over about 0.1 eV, so beside a steep edge they take in its tail.", "The rest of the states lies in shells that aren't named, such as most elements' outer s, or in no orbital, as between the atoms. Most metals' empty p shells aren't projected on, so their neighbours' counts and shares take in part of that weight."], "values": {"filled_shells": {"Ti 3d": {"electrons_per_atom": 2.9, "centre_eV": -2.2, "lower_mark_eV": -5.3, "upper_mark_eV": -0.5}, "Ni 3d": {"electrons_per_atom": 8.9, "centre_eV": -2.15, "lower_mark_eV": -3.2, "upper_mark_eV": -1.3}, "Ag 4d": {"electrons_per_atom": 9.7, "centre_eV": -5.61, "lower_mark_eV": -6.3, "upper_mark_eV": -4.0}}, "states_at_the_fermi_level_per_eV_per_atom": 0.39, "mean_states_per_eV_per_atom_in_ranges_from_the_fermi_level": {"−1.5 to 0 eV": 0.68, "−0.3 to 0 eV": 0.38, "0 to 0.3 eV": 0.39, "0 to 1.5 eV": 1.16}, "shares_at_the_fermi_level_percent": {"Ti 3d": 53, "Ni 3d": 22, "Ag 4d": 2, "the rest": 23}, "states_at_the_fermi_level_per_eV_per_atom_of_its_element": {"Ti 3d": 0.62, "Ni 3d": 0.25, "Ag 4d": 0.028}}, "structure": {"cell": {"a": 3.169, "c": 8.655}, "sites": [["Ti", "2a", 0, 0, 0], ["Ni", "2a", 0, 0, 0.3696], ["Ag", "2a", 0, 0, 0.6894]], "relaxed_in": "r²SCAN", "starting_structure": "a guess, made by putting other elements into another crystal's structure, and relaxing or resizing it with learned potentials"}, "ground_state": {"method": "r²SCAN", "program": "our DFT code", "energy_above_hull_meV_per_atom": 115, "magnetic_order": "none"}, "notes_on_the_results": {"notes": ["Within 1.5 eV of the Fermi level the density of states, per eV and atom and averaged over about 0.1 eV, is highest (2.03) at +1.25 eV. Within 1.5 eV of the Fermi level it is lowest (0.37) at −0.35 eV."]}, "run_times": {"this_property": ["Our DFT code, r²SCAN single point with density of states (3 atoms, 12×12×12 k-mesh, 22×22×22 k-mesh for the density of states): 68 s on 4 vCPUs (Intel Xeon)."]}}